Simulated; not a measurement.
{"reaction": "MgCp2 + AlCl3 → MgCpCl + AlCpCl2", "what": "Exchange of ligands in the gas: Cp on Mg changes places with Cl on the Al of AlCl3.", "abbreviations": {"Cp": "cyclopentadienyl, C5H5"}, "about": "One reaction of two uncharged molecules in the gas. The first is a precursor for atomic layer or chemical vapour deposition, a fragment of one or the product of its earlier exchanges, and the other a co-reactant, etchant, by-product or radical that it may meet. Such reactions run where doses overlap, and are only analogues of those on a surface. The reaction was listed by rule, so the same pair may react faster in another way, and its molecules may never have been made. Each is taken as a monomer, though some, such as BH3 and many of Al's, dimerise. Formulas show which atoms are joined, and no multiple bonds.", "method": {"program": "PySCF 2.15.1, in Gaussian basis sets with density fitting. Elements beyond Kr have scalar-relativistic core potentials, and lighter ones no relativity.", "search": "The learned potential OrbMol-v2 searched each molecule's shapes, conformers and spins. It sought the path from random guesses with the bonds half made, and by drawing the free molecules together, and followed each saddle down on both sides. Isomers of one complex are taken to interconvert freely.", "structures": "The lowest few forms of each molecule and the lowest path's saddles were relaxed in ωB97X-D3(BJ), in def2-TZVP with def2-SVP on C and H. So were that path's intermediates, and the reactants' complex and the deepest one where the potential binds them by over 34 kJ/mol, in one whole spin. That functional also gave the harmonic vibrations (by finite differences), the dipoles, the Mayer bond orders and the Hirshfeld charges, whose free atoms are spherical, spin-restricted Hartree–Fock ones.", "energies": "Single points on those structures in def2-TZVPD, with no counterpoise correction. ωB97M-V is the main method, and each molecule has the spin that is lowest in it. Open shells are unrestricted, and so is a singlet saddle, pair's complex or molecule with a partly filled d shell, where ωB97X-D3(BJ) finds that lower. Those states were tested for stability only in that functional, from which the others start. The d⁰ molecules of Cr, Ru and Os were tested too, unless a doubt says otherwise, but are taken as open shells only where all four functionals prefer that by 8 kJ/mol or more, since exact exchange favours it. Other singlet molecules are restricted and untested. r²SCAN has no exact exchange, and usually puts barriers too low. Spin–orbit coupling is left out, but for the levels of free O, OH and halogen atoms, which are from separate first-order PBE0 runs in our DFT code.", "CCSD(T)": "On restricted Hartree–Fock orbitals with a frozen core, in def2-TZVPP, plus MP2's change on going to def2-QZVPP. It isn't extrapolated to a complete basis. Transition metals' outer s and p shells, and the d shells of Ga to Br and In to I, are correlated in these valence bases with no counterpoise correction, which overbinds their saddles and complexes (by up to 26 kJ/mol, or 39%, in a few tests in MP2).", "thermal_terms": "Ideal gases at 1 bar, of rigid rotors with unscaled harmonic vibrations, each in one conformer. The entropy of modes under about 100 cm⁻¹ is damped by Grimme's formula. All the methods share these terms.", "rates": "Transition-state theory from the free reactants over each saddle, with Eckart's tunnelling. That is in series with their meeting, as hard spheres 5 Å across, and with the products' parting, by detailed balance with such a meeting (or for a single product, with its falling apart at kT/h). They're forward rates, in the limit of high pressure, with any complex in a steady state. An error of 10 kJ/mol changes one eightfold at 300 °C. The shared entropies' error can be tenfold too, and isn't in the spread."}, "known_errors": ["Against measurements on small molecules, ωB97M-V missed three of our five marks. Its reaction enthalpies are off by 7 kJ/mol on average (8%) in 27 cases with no transition metal, which passed, and by 20 (24%) in 14 with one, which missed. Its 16 rates of abstraction are off threefold on average, which passed. Its 12 other rates are off twentyfold, and their changes between like cases by 106%, which missed. The worst are its only two of transition metals: Ti(NMe2)4 with NH3 is ten million times too slow, for no known reason, and Fe(CO)4 with H2, which changes spin, 20,000 times too fast. Its 20 activation energies are off by 7 kJ/mol (42%), which missed. In that order CCSD(T), which lacks that Ti case, is off by 6%, 16%, elevenfold, eightfold and 21%. Four more cases have no calculated rate. Nearly all the rates are of silanes and germanes, and none is of Mo, W, Ru, Rh or Ir, nor of an exchange between centres, a silylation, an addition to an oxo or a transfer of O.", "In 47 random cases with a rate, most of them small, a separate search from other random starts gave one over ten times higher in 1 (2%), by 300,000 times, and over ten times lower in 2.", "DFT refines only the potential's lowest saddle for a stage, unless that fails. "], "molecules": {"MgCp2": {"spin": "singlet", "reacting_bonds": ["Mg–C 2.32 Å, order 0.27; summed over that group's 5 donor atoms, 1.33"], "charges_e": ["Mg +0.49"], "dipole_D": 0.0, "symmetry_number": 10}, "AlCl3": {"spin": "singlet", "reacting_bonds": ["Al–Cl 2.07 Å, order 1.27"], "charges_e": ["Al +0.54"], "dipole_D": 0.0, "symmetry_number": 6}, "MgCpCl": {"spin": "singlet", "reacting_bonds": ["Mg–Cl 2.19 Å, order 0.96"], "charges_e": ["Mg +0.56"], "dipole_D": 3.1, "symmetry_number": 5}, "AlCpCl2": {"spin": "singlet", "reacting_bonds": ["Al–C 2.19 Å, order 0.47; summed over that group's 5 donor atoms, 2.18"], "charges_e": ["Al +0.46"], "dipole_D": 4.17, "symmetry_number": 1}}, "reaction_enthalpy_at_298_K_kJ_mol": {"ωB97M-V": 5.0, "PW6B95-D3(BJ)": 0.1, "PBE0-D3(BJ)": 2.1, "r²SCAN-D4": 10.1, "CCSD(T)": 33.3, "range": "33.2 kJ/mol, 328% of their mean size", "signs": "too near zero to tell"}, "of_which_zero_point_kJ_mol": 1.8, "ωB97M-V_reaction_free_energy_at_1_bar_kJ_mol": {"100 °C": -3.9, "200 °C": -6.3, "300 °C": -8.6, "400 °C": -11.0}, "paths": [{"whole_spin": "singlet", "tries": 88, "path": "The lowest found. A lower one may exist.", "stages": [{"no_barrier": "On the potential the free reactants can fall together into an intermediate with both the old and the new bonds with no barrier. ωB97X-D3(BJ) single points at 26 places on that approach, from +4 to -152 kJ/mol over those molecules in their lowest spins, show none over 4 kJ/mol, though one between two of them wouldn't show, and that functional and basis tend to bind more than ωB97M-V does."}, {"no_barrier": "On the potential the free products can fall together into an intermediate with both the old and the new bonds with no barrier. ωB97X-D3(BJ) single points at 23 places on that approach, from +4 to -153 kJ/mol over those molecules in their lowest spins, show none over 4 kJ/mol, though one between two of them wouldn't show, and that functional and basis tend to bind more than ωB97M-V does."}], "lowest_complexes_found": [{"what": "the products' complex", "enthalpy_over_the_free_reactants_at_298_K_kJ_mol": {"ωB97M-V": -131.5, "PW6B95-D3(BJ)": -145.4, "PBE0-D3(BJ)": -136.6, "r²SCAN-D4": -125.2, "range": "20.2 kJ/mol, 15% of their mean size", "signs": "agree"}, "entropy_at_298_K_J_mol_K": -156.8, "parting": ["Mg–C 4.91 Å, order 0.00", "Al–Cl 2.25 Å, order 0.75"], "forming": ["Mg–Cl 2.48 Å, order 0.38", "Al–C 2.21 Å, order 0.48; summed over that group's 5 donor atoms, 2.29"], "other_bonds_between_the_two": ["Mg–Cl 2.48 Å, order 0.38", "Mg–Cl 2.48 Å, order 0.39"], "charge_on_the_first_reactants_atoms_e": 0.16}, {"what": "an intermediate with both the old and the new bonds", "enthalpy_over_the_free_reactants_at_298_K_kJ_mol": {"ωB97M-V": -118.8, "PW6B95-D3(BJ)": -125.2, "PBE0-D3(BJ)": -125.2, "r²SCAN-D4": -116.8, "range": "8.4 kJ/mol, 7% of their mean size", "signs": "agree"}, "entropy_at_298_K_J_mol_K": -159.8, "parting": ["Mg–C 2.50 Å, order 0.24; summed over that group's 5 donor atoms, 0.37", "Al–Cl 2.19 Å, order 0.82"], "forming": ["Mg–Cl 2.45 Å, order 0.40", "Al–C 2.01 Å, order 0.77; summed over that group's 5 donor atoms, 1.06"], "other_bonds_between_the_two": ["Mg–Cl 2.52 Å, order 0.38"], "charge_on_the_first_reactants_atoms_e": 0.12}, {"what": "the reactants' complex", "enthalpy_over_the_free_reactants_at_298_K_kJ_mol": {"ωB97M-V": -83.5, "PW6B95-D3(BJ)": -83.1, "PBE0-D3(BJ)": -86.5, "r²SCAN-D4": -82.6, "range": "3.9 kJ/mol, 5% of their mean size", "signs": "agree"}, "entropy_at_298_K_J_mol_K": -156.5, "parting": ["Mg–C 2.34 Å, order 0.26; summed over that group's 5 donor atoms, 1.15", "Al–Cl 2.10 Å, order 1.16"], "forming": ["Mg–Cl 5.25 Å, order 0.00", "Al–C 2.19 Å, order 0.43; summed over that group's 5 donor atoms, 0.57"], "charge_on_the_first_reactants_atoms_e": 0.36}]}], "rates": {"no_saddle": "The methods enter only by the reaction's free energy, so their agreement says nothing of the rate's error.", "°C": [100, 200, 300, 400], "log10_rate_constant_cm3_per_molecule_and_s": {"ωB97M-V": [-9.7, -9.6, -9.6, -9.5], "PW6B95-D3(BJ)": [-9.6, -9.6, -9.5, -9.5], "PBE0-D3(BJ)": [-9.6, -9.6, -9.5, -9.5], "r²SCAN-D4": [-10.0, -9.8, -9.7, -9.6], "CCSD(T)": [-13.0, -12.0, -11.3, -10.8], "range": [3.4, 2.4, 1.8, 1.3]}, "ωB97M-V_log10_chance_per_collision": [-0.1, -0.1, -0.1, -0.1], "ωB97M-V_limited_at_300_°C_by": "the reactants' meeting, so this is only a ceiling, and the need to line up can make the real rate far lower"}, "doubts": ["Some of these results are doubtful; see the notes after them."], "notes_on_the_results": {"doubts": ["At 100 °C and 1 bar a complex's free energy in ωB97M-V is 68 kJ/mol under both the free reactants' and the products'. So once collisions have cooled it the pair can be held there, and the products may come far more slowly than this rate, which counts only free reactants."]}, "run_times": ["search over shapes, conformers and spins, with the learned potential OrbMol-v2, 4 runs (4 to 21 atoms): 13 to 115 s each on 4 vCPUs (AMD EPYC).", "ωB97X-D3(BJ) relaxations and vibrations, and single points in four functionals, in PySCF, 3 runs (12 to 21 atoms): 233 to 1,475 s each on 8 vCPUs (AMD EPYC, Intel Xeon).", "ωB97X-D3(BJ) relaxations and vibrations, and single points in four functionals, in PySCF (4 atoms): 68 s on 4 vCPUs (AMD EPYC).", "search for a reaction's path, with the learned potential OrbMol-v2 (25 atoms): 1,155 s on 16 vCPUs (AMD EPYC).", "ωB97X-D3(BJ) single points along a path, in PySCF, 2 runs (25 atoms): 732 to 791 s each on 16 vCPUs (AMD EPYC).", "ωB97X-D3(BJ) relaxation of a complex, its vibrations, and single points in four functionals, in PySCF, 3 runs (25 atoms): 3,214 to 3,948 s each on 16 vCPUs (AMD EPYC, Intel Xeon).", "CCSD(T) in a triple-zeta basis, and MP2 in that and a quadruple-zeta one, in PySCF (21 atoms): 6,160 s on 32 vCPUs (Intel Xeon).", "CCSD(T) in a triple-zeta basis, and MP2 in that and a quadruple-zeta one, in PySCF (4 atoms): 81 s on 4 vCPUs (AMD EPYC).", "CCSD(T) in a triple-zeta basis, and MP2 in that and a quadruple-zeta one, in PySCF, 2 runs (12 to 13 atoms): 935 to 1,716 s each on 16 vCPUs (AMD EPYC, Intel Xeon)."]}